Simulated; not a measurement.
{"formula": "Tl2InP2S7", "space_group": "C2/m", "property": "effective masses", "method": {"name": "r²SCAN+rVV10 without spin–orbit coupling or phonons, as the bare bands' conductivity masses, averaged over each edge's carriers at 300 K", "program": "The DFT code and BoltzTraP2 26.3.1", "known_error": "In our tests against HSE06 with spin–orbit coupling, r²SCAN's mean masses were 8% off for the electrons of 12 semiconductors and 13% off for the holes of nine, which were mostly too light."}, "notes": ["A carrier's mass is the harmonic mean over directions.", "The distance to the next band is the least at one k-point, among the states within 0.1 eV of the edge.", "Spin–orbit coupling on its heavy atoms can change the masses markedly.", "Coordinates of k are in the reciprocal axes of the conventional cell.", "The remaining notes are on the crystal's structure and ground state.", "The gap in r²SCAN+rVV10 is typically 20 to 30% too narrow, by our tests."], "caution": "Some of these results are doubtful; see the notes after them.", "structure": {"cell": {"a": 13.88, "b": 10.687, "c": 8.488, "beta": 109.22}, "sites": [["Tl", "8j", 0.1705, 0.2023, 0.643], ["In", "4g", 0, 0.3106, 0], ["P", "4i", 0.0645, 0, 0.9444], ["P", "4i", 0.3937, 0, 0.6742], ["S", "4i", 0.0064, 0, 0.6958], ["S", "4i", 0.2753, 0, 0.4628], ["S", "4i", 0.3554, 0, 0.8944], ["S", "8j", 0.0216, 0.3391, 0.3074], ["S", "8j", 0.1492, 0.1553, 0.0415]], "relaxed_in": "r²SCAN+rVV10", "starting_structure": "a guess, made by putting other elements into another crystal's structure, and relaxing or resizing it with learned potentials"}, "values": {"electron_mass_mₑ": 0.96, "electron_masses_by_direction_mₑ": {"at 5° from c": 0.79, "along b": 0.81, "at 5° from the normal to the bc plane": 1.6}, "electron_density_of_states_mass_mₑ": 1.5, "effective_density_of_conduction_states_at_300_K_per_cm3": 4.5e+19, "conduction_bottom_at": "near k = (0.49, 0, 0.09)", "distance_to_the_next_conduction_band_eV": 0.24, "hole_mass_mₑ": 2.5, "hole_masses_by_direction_mₑ": {"along b": 1.9, "at 3° from a": 2.6, "at 3° from the normal to the ab plane": 3.4}, "hole_density_of_states_mass_mₑ": 4.9, "effective_density_of_valence_states_at_300_K_per_cm3": 2.8e+20, "valence_top_at": "near k = (0.87, 0, −0.41)", "distance_to_the_next_valence_band_eV": 0.03}, "ground_state": {"method": "r²SCAN+rVV10", "program": "dft", "energy_above_hull_meV_per_atom": 0, "magnetic_order": "none"}, "notes_on_the_results": {"notes": ["HSE06 puts the valence top at zone-boundary point k = (1, 0, 0), so the holes' masses may differ from these."]}, "run_times": {"this_property": ["r²SCAN+rVV10 single point with band energies, 5 runs (24 atoms, 18 k-points): from 7 s (bands at 32 k-points) to 47 s (bands at 242 k-points) on 16 vCPUs, summing to 2.5 min.", "r²SCAN+rVV10 single point with band energies (24 atoms, 18 k-points, bands at 2 k-points): 22 s on 4 vCPUs (Intel Xeon).", "BoltzTraP2, band interpolation and Boltzmann transport (24 atoms, 9 bands, 482 irreducible k-points): 5 s on 4 vCPUs (AMD EPYC).", "Together these used 43 vCPU-minutes."]}}